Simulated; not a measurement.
{"material": "P3₁21 IrGe₄(0001) on C2/m HgCdO₂(100)", "family": "metals on semiconductors and insulators", "design": {"substrate": "HgCdO2", "film": "IrGe4", "fit": 1}, "method": "One abrupt interface between two stoichiometric slabs in vacuum, at 0 K, with the film strained to the substrate. Indices are on the axes of each space group's standard setting. Each crystal was relaxed beforehand in r²SCAN+rVV10 in VASP. The learned potential PET-MAD ranked its faces and endings, and with D3 chose the arrangement, and but for magnetic metals and some other magnets set the film's thinning and inner displacements and each slab's far face, which DFT holds as they are. r²SCAN+rVV10 in our DFT code (PAW, 480 eV, dipole correction) relaxed up to 6 Å on each side of the interface, and the same atoms of each slab alone, for up to three pairs of endings. The values are those of the pair with the highest work of separation less the cost of its two cuts, which is the potential's. That pair's bare film is then compared, by its shape, with a table, made once beforehand, of the substrates that this library's calculations relaxed for the same cut of its face. Here the most like of them lies clearly above the lowest in a cell that tiles this one, of those with no more paired anions. So the film is also started from that lowest slab, strained to fit, and relaxed and run in the same way as the search's. It ends 0.29 J/m² lower, so the work of separation, the film's bare levels and the dipole are that film's. Band edges are those of the unstrained bulk crystals in HSE06, plus any spin–orbit shift, lined up by the atoms' potentials in each slab's middle, and followed to the interface along any field there. The spin–orbit shifts of HgCdO₂ are from r²SCAN in VASP.", "check_against_measurements": {"summary": "The barriers were compared with published measurements on 249 pairs, whatever face was measured and with a pair's two barriers related by its measured gap, and were 0.45 eV off for electrons and 0.53 for holes (root mean square), with the largest misses on wide gaps. Their differences between two substrates under one metal beat predicting none, though for electrons only narrowly without the gaps of over 5 eV, but those between two metals on one substrate didn't: they were 0.44 eV off against 0.38, though 70% of those measured at 0.2 eV or more had the right sign. The works were compared with those of 62 pairs, mostly from liquid drops on ceramics or glass and then raised by 28% (the median by which the solid metals' calculated surface energies exceed their liquids' measured surface tensions), and were 0.76 J/m² too high on average, most of all on nitrides, SiC and diamond, and their differences were worse than predicting none (1.04 against 0.54 J/m²). The dipole is unchecked. Where two metals' barriers were calculated to differ by 0.65 eV or more, the measured difference was typically a third of that, so a ranking of metals is the calculation's, and may not hold in real contacts. The 25 electron barriers that were calculated at 0.6 eV or less, with 1.5 eV or more for holes, were 0.5 eV too low on average. About a fifth of the library was added after this comparison: most of its magnets, ordered alloys and semimetals, every crystal of over 24 atoms, and those with Pr, Nd or a noble gas. Eleven electron barriers with those metals, seven of them Cr's, were then 0.77 eV off, or 0.43 without Cr on BN, which was 2.2 eV too low. Three more were stopped unfinished.", "properties": {"electron barrier": {"bar": "missed, with an error in a change of substrate of 0.63 eV, against a bar of 0.40 and 1.31 for predicting no change", "least_change_taken_as_resolved": "0.65 eV"}, "hole barrier": {"bar": "missed, with an error in a change of substrate of 0.80 eV, against a bar of 0.40 and 1.71 for predicting no change", "least_change_taken_as_resolved": "0.8 eV"}}, "failed": {"a barrier's change between two metals on one substrate": "an error of 0.44 eV, against a bar of 0.40 and 0.38 for predicting no change", "work of separation": "an error in a change of 1.04 J/m², against a bar of 0.45 and 0.54 for predicting no change"}}, "known_limit": "Against measurements of liquid metals on crystals with a gap, this method's works of separation did worse than predicting no change. They are those of ideal, clean faces, and can be many times the measured ones, above all on diamond, SiC and nitrides. Our DFT code often warns that a k-mesh, which is shifted off Γ, lacks the crystal's symmetry. For 107 bulk crystals with that warning, the HSE06 gaps were within 0.1 eV of VASP's. Its effect on the slabs is untested.", "warnings": ["Nothing tests how far the two crystals would react in time, or whether this interface could be grown. Other faces, endings or oxygen contents can give very different values."], "caution": "Some of these results are doubtful; see the notes after them.", "substrate": {"formula": "HgCdO2", "space_group": "C2/m", "lattice_lengths_A": [6.019, 3.463, 6.466], "face": "(100)", "cells_in_the_ending": 1, "outer_planes_before_relaxing": "O, HgCd at 0.7 Å, O at 1.4 Å, O at 2.9 Å", "on_the_relaxed_bare_face": "each element's outermost atom lies at a depth of 0.0 Å for O, 0.5 Å for Hg and 0.6 Å for Cd", "hse06_gap_eV": 1.85, "r2scan_rvv10_gap_without_spin_orbit_coupling_eV": 0.79, "spin_orbit_coupling_included": true, "bare_ionisation_energy_eV": 6.46, "bare_electron_affinity_eV": 4.61}, "film": {"formula": "IrGe4", "space_group": "P3_121", "lattice_lengths_A": [6.206, 6.206, 7.779], "face": "(0001)", "cells_in_the_ending": 1, "outer_planes_before_relaxing": "Ge, Ir at 0.4 Å, Ge at 0.8 Å, Ge₂ at 1.7 Å", "on_the_relaxed_bare_face": "each element's outermost atom lies at a depth of 0.0 Å for Ge and 0.4 Å for Ir", "note": "The lattice lengths are the unstrained crystal's, and the bare levels the strained film's.", "bare_work_function_eV": 4.62}, "fit": "2 cells of IrGe₄(0001) on 3 of HgCdO₂(100), with [11-20] along [001], in 67.2 Å² and 146 atoms; the film is strained by +4.2% and −3.3% in the plane and −0.1% along its normal", "values": {"electron_barrier_eV": 0.41, "hole_barrier_eV": 1.44, "work_of_separation_J_per_m2": 1.35, "shortest_distance_across_A": 1.75, "interface_dipole_eV": -0.39}, "standard_errors": {"electron_barrier_eV": 0.2, "hole_barrier_eV": 0.2, "interface_dipole_eV": 0.2}, "definitions": {"electron_barrier_eV": "The substrate's conduction edge less the Fermi level.", "hole_barrier_eV": "The Fermi level less the substrate's valence edge.", "work_of_separation_J_per_m2": "The energy to part the interface into two relaxed slabs, with the film still strained.", "shortest_distance_across_A": "The shortest distance between an atom of the substrate and one of the film.", "interface_dipole_eV": "How far joining raises the film's levels against the substrate's, from where a common vacuum level puts them.", "standard_errors": "Rough allowances for tied endings, a field in a slab, charge in r²SCAN's bands or a semimetal's gap on the k-mesh. They aren't statistical, and leave out the method's own error."}, "search": ["the learned potential PET-MAD, with D3's dispersion, relaxed 48 placings of 3 pairs of endings, and has a work of separation of 1.56 J/m² for this one, against its own bare slabs", "HgCdO₂ ends, before relaxing and in one cell of its face, in O, HgCd at 0.7 Å, O at 1.4 Å, O at 2.9 Å", "IrGe₄ ends, before relaxing and in one cell of its face, in Ge, Ir at 0.4 Å, Ge at 0.8 Å, Ge₂ at 1.7 Å", "IrGe₄ is chiral, and the search may have laid it in either hand"], "other_endings": ["with IrGe₄ ending in Ge₂, Ge at 0.9 Å, Ir at 1.3 Å, Ge at 1.7 Å, the search's own cells rank 0.34 J/m² behind in the same DFT, and that pair was taken no further", "with IrGe₄ ending in Ge, Ge at 0.9 Å, Ir at 1.3 Å, Ge at 1.7 Å (the cut goes through a plane of Ge₂, and leaves it partly filled, with Ge), the search's own cells rank 0.48 J/m² behind in the same DFT, and that pair was taken no further"], "bonding": "shortest distance across 1.75 Å (Ge–O, the film's atom first); contacts within 1.17 times their covalent radii and 0.7 Å of both atoms' shortest: Ge–O 3.0 per nm² at 1.75 Å, Ir–O 1.5 per nm² at 2.14 Å, Ir–Hg 3.0 per nm² at 2.60–2.78 Å, Ge–Hg 1.5 per nm² at 2.73 Å, Ge–Cd 1.5 per nm² at 2.89 Å", "structure": {"cell_A": [[0.0, 6.466, 0.0], [-10.39, 0.0, 0.0], [0.0, 0.0, 50.4]], "symbols": "O Hg Cd O O Hg Cd O O Hg Cd O O Hg Cd O O Hg Cd O O Hg Cd O O Hg Cd O O Hg Cd O O Hg Cd O O Hg Cd O O Hg Cd O O Hg Cd O O Hg Cd O O Hg Cd O O Hg Cd O O Hg Cd O O Hg Cd O O Hg Cd O O Hg Cd O O Hg Cd O O Hg Cd O O Hg Cd O O Hg Cd O O Hg Cd O Ge Ge Ge Ir Ge Ge Ge Ge Ir Ge Ge Ge Ge Ir Ge Ge Ge Ge Ir Ge Ge Ge Ge Ir Ge Ge Ge Ge Ir Ge Ge Ge Ge Ir Ge Ge Ge Ge Ir Ge Ge Ge Ge Ir Ge Ge Ge Ge Ir Ge", "substrate_atoms": 96, "positions_from_the_learned_potential_A": [[-5.19, 3.6, 7.49], [-5.19, 5.49, 8.02], [-6.93, 2.37, 8.12], [-5.2, 0.92, 8.57], [-6.93, 2.71, 10.37], [-6.93, 4.57, 10.98], [-5.2, 1.33, 10.9], [-6.93, 6.44, 11.57], [-5.19, 1.89, 13.14], [-5.19, 3.76, 13.83], [-6.93, 0.53, 13.83], [-5.19, 5.63, 14.51], [-6.93, 1.14, 16.06], [-6.93, 3.01, 16.74], [-5.19, 6.24, 16.74], [-6.93, 4.88, 17.43], [-5.19, 0.39, 18.97], [-5.19, 2.26, 19.66], [-6.93, 5.49, 19.66], [-5.19, 4.12, 20.34], [-6.93, 6.1, 21.88], [-6.93, 1.5, 22.57], [-5.19, 4.74, 22.57], [-6.93, 3.37, 23.26], [-5.2, 5.34, 24.8], [-5.21, 0.7, 25.54], [-6.91, 3.99, 25.46], [-5.24, 2.55, 26.23], [-6.96, 4.75, 27.72], [-6.95, 0.14, 28.52], [-5.19, 3.35, 28.32], [-6.95, 2.1, 29.15], [-1.73, 3.6, 7.49], [-1.73, 5.49, 8.02], [-3.46, 2.37, 8.12], [-1.73, 0.92, 8.57], [-3.46, 2.71, 10.37], [-3.46, 4.57, 10.98], [-1.73, 1.33, 10.9], [-3.46, 6.44, 11.57], [-1.73, 1.89, 13.14], [-1.73, 3.76, 13.83], [-3.46, 0.53, 13.83], [-1.73, 5.63, 14.51], [-3.46, 1.14, 16.06], [-3.46, 3.01, 16.74], [-1.73, 6.24, 16.74], [-3.46, 4.88, 17.43], [-1.73, 0.39, 18.97], [-1.73, 2.26, 19.66], [-3.46, 5.49, 19.66], [-1.73, 4.12, 20.34], [-3.46, 6.1, 21.88], [-3.46, 1.5, 22.57], [-1.73, 4.74, 22.57], [-3.46, 3.37, 23.26], [-1.73, 5.29, 24.81], [-1.72, 0.65, 25.5], [-3.48, 3.93, 25.43], [-1.73, 2.52, 26.11], [-3.51, 4.55, 27.55], [-2.89, 5.84, 29.07], [-1.75, 3.19, 28.2], [-3.41, 2.68, 29.78], [-8.66, 3.6, 7.49], [-8.66, 5.49, 8.02], [-0.0, 2.37, 8.12], [-8.66, 0.92, 8.57], [-10.39, 2.71, 10.37], [-10.39, 4.57, 10.98], [-8.66, 1.33, 10.9], [-0.0, 6.44, 11.57], [-8.66, 1.89, 13.14], [-8.66, 3.76, 13.83], [0.0, 0.53, 13.83], [-8.66, 5.63, 14.51], [0.0, 1.14, 16.06], [0.0, 3.01, 16.74], [-8.66, 6.24, 16.74], [0.0, 4.88, 17.43], [-8.66, 0.39, 18.97], [-8.66, 2.26, 19.66], [0.0, 5.49, 19.66], [-8.66, 4.12, 20.34], [0.0, 6.1, 21.88], [0.0, 1.5, 22.57], [-8.66, 4.74, 22.57], [0.0, 3.37, 23.26], [-8.66, 5.33, 24.81], [-8.66, 0.71, 25.48], [-0.0, 3.98, 25.49], [-8.63, 2.59, 26.1], [-0.04, 4.65, 27.73], [-10.01, 5.53, 29.66], [-8.67, 3.29, 28.21], [-10.37, 2.14, 29.14], [-1.45, 3.88, 42.91], [-1.77, 1.21, 42.76], [-4.2, 0.8, 41.89], [-3.11, 3.02, 41.25], [-5.51, 3.29, 40.95], [-6.3, 0.67, 40.11], [-3.57, 5.33, 40.24], [-2.92, 1.77, 39.18], [-1.58, 6.11, 38.77], [-5.44, 5.1, 38.43], [-2.03, 3.88, 37.51], [-4.79, 2.07, 37.45], [-2.71, 0.01, 36.57], [-5.18, 6.29, 36.2], [-4.14, 3.98, 35.81], [-1.62, 4.52, 34.84], [-1.67, 1.65, 34.94], [-4.39, 0.76, 33.96], [-3.3, 3.07, 33.58], [-5.77, 3.33, 33.25], [-6.43, 0.57, 32.05], [-3.73, 5.32, 32.4], [-2.96, 1.97, 31.32], [-1.73, 6.31, 31.33], [-5.55, 4.96, 30.7], [-6.64, 0.64, 42.91], [-6.97, 4.45, 42.76], [-9.4, 4.03, 41.89], [-8.3, 6.25, 41.25], [-0.32, 0.05, 40.95], [-1.1, 3.9, 40.11], [-8.77, 2.09, 40.24], [-8.12, 5.0, 39.18], [-6.77, 2.88, 38.77], [-0.25, 1.86, 38.43], [-7.23, 0.64, 37.51], [-9.98, 5.3, 37.45], [-7.9, 3.25, 36.57], [-10.37, 3.06, 36.2], [-9.35, 0.74, 35.82], [-6.81, 1.31, 34.86], [-6.82, 4.86, 34.94], [-9.57, 3.94, 33.93], [-8.45, 6.26, 33.65], [-0.53, 0.03, 33.41], [-1.24, 3.96, 32.1], [-8.78, 2.03, 32.42], [-8.1, 5.01, 31.48], [-6.86, 2.86, 31.18], [-0.27, 1.76, 30.83]], "relaxed_positions_A": [[-5.19, 3.6, 7.49], [-5.19, 5.49, 8.02], [-6.93, 2.37, 8.12], [-5.2, 0.92, 8.57], [-6.93, 2.71, 10.37], [-6.93, 4.57, 10.98], [-5.2, 1.33, 10.9], [-6.93, 6.44, 11.57], [-5.19, 1.89, 13.14], [-5.19, 3.76, 13.83], [-6.93, 0.53, 13.83], [-5.19, 5.63, 14.51], [-6.93, 1.14, 16.06], [-6.93, 3.01, 16.74], [-5.19, 6.24, 16.74], [-6.93, 4.88, 17.43], [-5.19, 0.39, 18.97], [-5.19, 2.26, 19.66], [-6.93, 5.49, 19.66], [-5.19, 4.12, 20.34], [-6.93, 6.1, 21.88], [-6.93, 1.5, 22.57], [-5.19, 4.74, 22.57], [-6.93, 3.37, 23.26], [-5.22, 5.33, 24.79], [-5.22, 0.68, 25.56], [-6.92, 3.97, 25.46], [-5.25, 2.54, 26.25], [-6.99, 4.76, 27.7], [-6.99, 0.16, 28.48], [-5.19, 3.39, 28.33], [-6.96, 2.12, 29.16], [-1.73, 3.6, 7.49], [-1.73, 5.49, 8.02], [-3.46, 2.37, 8.12], [-1.73, 0.92, 8.57], [-3.46, 2.71, 10.37], [-3.46, 4.57, 10.98], [-1.73, 1.33, 10.9], [-3.46, 6.44, 11.57], [-1.73, 1.89, 13.14], [-1.73, 3.76, 13.83], [-3.46, 0.53, 13.83], [-1.73, 5.63, 14.51], [-3.46, 1.14, 16.06], [-3.46, 3.01, 16.74], [-1.73, 6.24, 16.74], [-3.46, 4.88, 17.43], [-1.73, 0.39, 18.97], [-1.73, 2.26, 19.66], [-3.46, 5.49, 19.66], [-1.73, 4.12, 20.34], [-3.46, 6.1, 21.88], [-3.46, 1.5, 22.57], [-1.73, 4.74, 22.57], [-3.46, 3.37, 23.26], [-1.73, 5.28, 24.79], [-1.73, 0.64, 25.52], [-3.49, 3.92, 25.42], [-1.74, 2.52, 26.12], [-3.53, 4.58, 27.52], [-2.87, 5.93, 29.01], [-1.77, 3.23, 28.21], [-3.41, 2.71, 29.79], [-8.66, 3.6, 7.49], [-8.66, 5.49, 8.02], [-0.0, 2.37, 8.12], [-8.66, 0.92, 8.57], [-10.39, 2.71, 10.37], [-10.39, 4.57, 10.98], [-8.66, 1.33, 10.9], [-0.0, 6.44, 11.57], [-8.66, 1.89, 13.14], [-8.66, 3.76, 13.83], [0.0, 0.53, 13.83], [-8.66, 5.63, 14.51], [0.0, 1.14, 16.06], [0.0, 3.01, 16.74], [-8.66, 6.24, 16.74], [0.0, 4.88, 17.43], [-8.66, 0.39, 18.97], [-8.66, 2.26, 19.66], [0.0, 5.49, 19.66], [-8.66, 4.12, 20.34], [0.0, 6.1, 21.88], [0.0, 1.5, 22.57], [-8.66, 4.74, 22.57], [0.0, 3.37, 23.26], [-8.66, 5.31, 24.81], [-8.67, 0.69, 25.5], [-0.01, 3.97, 25.48], [-8.64, 2.58, 26.11], [-0.06, 4.67, 27.68], [-10.03, 5.58, 29.6], [-8.68, 3.32, 28.2], [-10.37, 2.18, 29.13], [-1.43, 3.93, 42.92], [-1.75, 1.26, 42.77], [-4.18, 0.85, 41.9], [-3.09, 3.07, 41.26], [-5.49, 3.34, 40.96], [-6.28, 0.72, 40.12], [-3.55, 5.38, 40.25], [-2.9, 1.82, 39.19], [-1.56, 6.16, 38.78], [-5.42, 5.15, 38.44], [-2.01, 3.93, 37.52], [-4.77, 2.12, 37.46], [-2.69, 0.07, 36.58], [-5.16, 6.34, 36.21], [-4.13, 4.01, 35.83], [-1.59, 4.53, 34.83], [-1.64, 1.69, 34.95], [-4.34, 0.79, 33.96], [-3.31, 3.1, 33.59], [-5.78, 3.32, 33.29], [-6.41, 0.56, 32.1], [-3.69, 5.34, 32.42], [-2.93, 1.99, 31.32], [-1.7, 6.34, 31.29], [-5.51, 4.97, 30.73], [-6.62, 0.69, 42.92], [-6.95, 4.5, 42.77], [-9.38, 4.08, 41.9], [-8.28, 6.3, 41.26], [-0.3, 0.1, 40.96], [-1.08, 3.95, 40.12], [-8.75, 2.14, 40.25], [-8.1, 5.05, 39.19], [-6.75, 2.93, 38.78], [-0.23, 1.91, 38.44], [-7.21, 0.69, 37.52], [-9.96, 5.35, 37.46], [-7.88, 3.3, 36.58], [-10.35, 3.11, 36.21], [-9.33, 0.78, 35.84], [-6.8, 1.32, 34.87], [-6.81, 4.89, 34.95], [-9.52, 3.96, 33.95], [-8.45, 6.28, 33.64], [-0.53, 0.07, 33.4], [-1.24, 3.97, 32.12], [-8.77, 2.04, 32.46], [-8.12, 5.01, 31.48], [-6.86, 2.86, 31.16], [-0.24, 1.78, 30.82]], "largest_force_eV_per_A": 0.031}, "notes_on_the_results": {"warnings": ["The Fermi level has reached r²SCAN's own conduction band, whose carriers hold it back, so the barriers are less sure. The edges are read just behind the relaxed atoms.", "The joined cell has rearranged, moving an atom of Hg in HgCdO₂ by 1.5 Å, and another search could end elsewhere.", "The crystals have begun to react or mix, and the values include that. These atoms have lost at least half of their shortest bonds to their own crystal, and are bonded to the other: 1 Hg of HgCdO₂ (from O to Ir), 2 O of HgCdO₂ (from Hg to Ge) and 1 Hg of HgCdO₂ (from O to Ge).", "Alone, the slab of IrGe₄ has rearranged, moving an atom of Ge by 2.0 Å. Its bare levels are that slab's, and the work is measured against it.", "The joined cell is the search's own, and wasn't started again from the lower bare film, so it may not be the lowest. A lower one would have a higher work, and could have another line-up and dipole.", "The comparison with measurements had each search's own bare slabs and joined cell, so it doesn't test a work that is found this way."]}, "run_times": ["structure search with the learned potential PET-MAD and D3 (146 atoms): 383 s on 16 vCPUs (AMD EPYC).", "r²SCAN+rVV10 potentials and edges of a bulk crystal in our DFT code (4 atoms): 4 s on 16 vCPUs (AMD EPYC).", "HSE06 band edges of a bulk crystal in our DFT code (4 atoms): 6 s on 16 vCPUs (AMD EPYC).", "r²SCAN+rVV10 relaxation of a slab in our DFT code, 7 runs (50 to 146 atoms): 87 to 623 s each on 16 vCPUs (AMD EPYC, Intel Xeon).", "r²SCAN+rVV10 single point of a slab in our DFT code, 3 runs (146 atoms): 225 to 386 s each on 60 vCPUs (AMD EPYC).", "r²SCAN+rVV10 single point of a slab in our DFT code, 4 runs (50 to 96 atoms): 65 to 635 s each on 16 vCPUs (AMD EPYC, Intel Xeon).", "r²SCAN+rVV10 relaxation of the film that starts from the table's slab in our DFT code (50 atoms): 123 s on 16 vCPUs (Intel Xeon).", "r²SCAN+rVV10 single point of the film that starts from the table's slab in our DFT code (50 atoms): 105 s on 16 vCPUs (Intel Xeon).", "HSE06 band edges of HgCdO₂, at listed points and over the zone, in our DFT code (4 atoms): 12 s on 16 vCPUs (AMD EPYC)."]}